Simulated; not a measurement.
{"series": "Pairs of a vacancy of O with a defect on a site of O in zircon-type ZrSiO4, at the charge -1", "what_changes": "the partner", "about": "These values are gathered from the members' own records, and the series may have further members that aren't given here. A pair of members is compared in the methods that have both. The methods disagree on it if two put it in opposite orders, each by more than any stated margin, and it's otherwise too close to tell if one is within that margin. Signs are counted likewise. A percentage is null where the mean size is within the margin. Agreement between methods doesn't show that they're right.", "quantities": [{"quantity": "the relaxation volume with the Fermi level tied to the valence band's edge, in Å³", "methods_and_checks": ["Plane-wave PAW DFT, from supercells' stresses, with each method on its own lattice. Against measurements, and as a share of their mean size, HSE06 missed the volumes of 12 dopants in Si, Ge, GaAs and diamond by 20% on average, the pressure shifts of 16 levels in Si, Ge, GaAs and InP by 19%, and the traceless dipoles of 6 defects in Si and diamond by 26%, with every clear sign right. Most of those levels' shifts are largely the band's own. No other host was checked, and so no oxide or nitride."], "members": [{"member": "F on a site of O", "HSE06": 0.1, "DD-r²SCAN": 0.0, "r²SCAN": 0.0}, {"member": "N on a site of O", "HSE06": -0.3, "DD-r²SCAN": -0.3, "r²SCAN": -0.3}], "agreement": {"margin": 0.7, "all methods": {"on_each_member's_sign": {"agree": 0, "disagree": 0, "too_close_to_tell": 2}, "on_each_pair's_order": {"agree": 0, "disagree": 0, "too_close_to_tell": 1}}, "DD-r²SCAN against HSE06": {"on_each_member's_sign": {"agree": 0, "disagree": 0, "too_close_to_tell": 2}, "on_each_pair's_order": {"agree": 0, "disagree": 0, "too_close_to_tell": 1}, "mean_difference": -0.05, "mean_absolute_difference_as_percent_of_the_mean_size": null, "mean_absolute_difference_in_changes_between_members_as_percent_of_their_mean_size": null}, "r²SCAN against HSE06": {"on_each_member's_sign": {"agree": 0, "disagree": 0, "too_close_to_tell": 2}, "on_each_pair's_order": {"agree": 0, "disagree": 0, "too_close_to_tell": 1}, "mean_difference": -0.05, "mean_absolute_difference_as_percent_of_the_mean_size": null, "mean_absolute_difference_in_changes_between_members_as_percent_of_their_mean_size": null}}}]}